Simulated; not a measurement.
{"material": "Pm-3m AuZn(110) on I-42m Ag₂ZnSnS₄(103)", "family": "metals on semiconductors and insulators", "design": {"substrate": "Ag2ZnSnS4", "film": "AuZn", "fit": 1}, "method": "One abrupt interface between two stoichiometric slabs in vacuum, at 0 K, with the film strained to the substrate. Indices are on the axes of each space group's standard setting. Each crystal was relaxed beforehand in r²SCAN+rVV10 in VASP. The learned potential PET-MAD ranked its faces and endings, and with D3 chose the arrangement, and but for magnetic metals and some other magnets set the film's thinning and inner displacements and each slab's far face, which DFT holds as they are. r²SCAN+rVV10 in our DFT code (PAW, 480 eV, dipole correction) relaxed up to 6 Å on each side of the interface, and the same atoms of each slab alone, for up to three pairs of endings. The values are those of the pair with the highest work of separation less the cost of its two cuts, which is the potential's less what the bare slabs gain in DFT. Band edges are those of the unstrained bulk crystals in HSE06, plus any spin–orbit shift from r²SCAN in VASP, lined up by the atoms' potentials in each slab's middle, and followed to the interface along any field there.", "check_against_measurements": {"summary": "The barriers were compared with published measurements on 249 pairs, whatever face was measured and with a pair's two barriers related by its measured gap, and were 0.45 eV off for electrons and 0.53 for holes (root mean square), with the largest misses on wide gaps. Their differences between two substrates under one metal beat predicting none, though for electrons only narrowly without the gaps of over 5 eV, but those between two metals on one substrate didn't: they were 0.44 eV off against 0.38, though 70% of those measured at 0.2 eV or more had the right sign. The works were compared with those of 62 pairs, mostly from liquid drops on ceramics or glass and then raised by 28% (the median by which the solid metals' calculated surface energies exceed their liquids' measured surface tensions), and were 0.76 J/m² too high on average, most of all on nitrides, SiC and diamond, and their differences were worse than predicting none (1.04 against 0.54 J/m²). The dipole is unchecked. Where two metals' barriers were calculated to differ by 0.65 eV or more, the measured difference was typically a third of that, so a ranking of metals is the calculation's, and may not hold in real contacts. The 25 electron barriers that were calculated at 0.6 eV or less, with 1.5 eV or more for holes, were 0.5 eV too low on average. About a fifth of the library was added after this comparison: most of its magnets, ordered alloys and semimetals, every crystal of over 24 atoms, and those with Pr, Nd or a noble gas. Eleven electron barriers with those metals, seven of them Cr's, were then 0.77 eV off, or 0.43 without Cr on BN, which was 2.2 eV too low. Three more were stopped unfinished.", "properties": {"electron barrier": {"bar": "missed, with an error in a change of substrate of 0.63 eV, against a bar of 0.40 and 1.31 for predicting no change", "least_change_taken_as_resolved": "0.65 eV"}, "hole barrier": {"bar": "missed, with an error in a change of substrate of 0.80 eV, against a bar of 0.40 and 1.71 for predicting no change", "least_change_taken_as_resolved": "0.8 eV"}}, "failed": {"a barrier's change between two metals on one substrate": "an error of 0.44 eV, against a bar of 0.40 and 0.38 for predicting no change", "work of separation": "an error in a change of 1.04 J/m², against a bar of 0.45 and 0.54 for predicting no change"}}, "warnings": ["Nothing tests how far the two crystals would react in time, or whether this interface could be grown. Other faces, endings or oxygen contents can give very different values."], "caution": "Some of these results are doubtful; see the notes after them.", "substrate": {"formula": "Ag2ZnSnS4", "space_group": "I-42m", "lattice_lengths_A": [5.451, 5.451, 12.152], "face": "(103)", "cells_in_the_ending": 1, "outer_planes_before_relaxing": "SnS, S at 0.6 Å, Ag at 1.1 Å, S at 1.6 Å", "on_the_relaxed_bare_face": "each element's outermost atom lies at a depth of 0.0 Å for S, 0.9 Å for Sn, 1.6 Å for Ag and 1.8 Å for Zn", "hse06_gap_eV": 1.32, "r2scan_rvv10_gap_without_spin_orbit_coupling_eV": 0.64, "spin_orbit_coupling_included": true, "bare_ionisation_energy_eV": 6.16, "bare_electron_affinity_eV": 4.83}, "film": {"formula": "AuZn", "space_group": "Pm-3m", "lattice_lengths_A": [3.14, 3.14, 3.14], "face": "(110)", "cells_in_the_ending": 1, "outer_planes_before_relaxing": "AuZn, AuZn at 2.2 Å", "on_the_relaxed_bare_face": "each element's outermost atom lies at a depth of 0.0 Å for Zn and 0.1 Å for Au", "note": "The lattice lengths are the unstrained crystal's, and the bare levels the strained film's.", "bare_work_function_eV": 4.93}, "fit": "4 cells of AuZn(110) on 1 of Ag₂ZnSnS₄(103), with [1-11] along [010], in 55.5 Å² and 104 atoms; the film is strained by +4.3% and −4.6% in the plane and −0.5% along its normal", "values": {"electron_barrier_eV": 0.23, "hole_barrier_eV": 1.1, "work_of_separation_J_per_m2": 1.24, "shortest_distance_across_A": 2.37, "interface_dipole_eV": -0.13}, "standard_errors": {"electron_barrier_eV": 0.2, "hole_barrier_eV": 0.2, "interface_dipole_eV": 0.2}, "definitions": {"electron_barrier_eV": "The substrate's conduction edge less the Fermi level.", "hole_barrier_eV": "The Fermi level less the substrate's valence edge.", "work_of_separation_J_per_m2": "The energy to part the interface into two relaxed slabs, with the film still strained.", "shortest_distance_across_A": "The shortest distance between an atom of the substrate and one of the film.", "interface_dipole_eV": "How far joining raises the film's levels against the substrate's, from where a common vacuum level puts them.", "standard_errors": "Rough allowances for tied endings, a field in a slab, charge in r²SCAN's bands or a semimetal's gap on the k-mesh. They aren't statistical, and leave out the method's own error."}, "search": ["the learned potential PET-MAD, with D3's dispersion, relaxed 32 placings of 2 pairs of endings, and has a work of separation of 1.19 J/m² for this one", "Ag₂ZnSnS₄ ends, before relaxing and in one cell of its face, in SnS, S at 0.6 Å, Ag at 1.1 Å, S at 1.6 Å", "AuZn ends, before relaxing and in one cell of its face, in AuZn, AuZn at 2.2 Å"], "other_endings": ["in the same DFT with Ag₂ZnSnS₄ ending in Ag, S at 0.5 Å, Zn at 0.8 Å, S at 1.1 Å, which ranks 0.14 J/m² behind: electron barrier 0.25 eV, hole barrier 1.08 eV, dipole −0.06 eV and work of separation 1.10 J/m², with a bare ionisation energy of 6.08 eV for Ag₂ZnSnS₄ and Zn–S nearest across (its joined cell's furthest atom, of Ag, moved 0.64 Å; less sure, for charge in r²SCAN's own bands)"], "bonding": "shortest distance across 2.37 Å (Zn–S, the film's atom first); contacts within 1.17 times their covalent radii and 0.7 Å of both atoms' shortest: Zn–S 5.4 per nm² at 2.37–2.38 Å, Au–S 1.8 per nm² at 2.58 Å, Au–Sn 1.8 per nm² at 2.63 Å, Zn–Ag 3.6 per nm² at 2.68–2.91 Å, Au–Ag 1.8 per nm² at 2.80 Å", "structure": {"cell_A": [[5.451, 0.0, 0.0], [-2.725, 10.186, 0.0], [0.0, 0.0, 48.0]], "symbols": "Ag S Zn S Ag S Sn S Ag S Zn S Ag S Sn S Ag S Zn S Ag S Sn S Ag S Zn S Ag S Sn S Ag S Zn S Ag S Sn S Ag S Zn S Ag S Sn S Ag S Zn S Ag S Sn S Au Zn Au Zn Au Zn Au Zn Au Zn Au Zn Au Zn Au Zn Au Zn Au Zn Au Zn Au Zn Au Zn Au Zn Au Zn Au Zn Au Zn Au Zn Au Zn Au Zn Au Zn Au Zn Au Zn Au Zn", "substrate_atoms": 56, "positions_from_the_learned_potential_A": [[2.62, 3.3, 7.19], [1.03, 1.69, 6.59], [-0.5, 10.04, 7.44], [-1.35, 8.09, 6.92], [0.08, 6.88, 8.32], [4.27, 4.33, 8.47], [-0.1, 2.15, 8.7], [4.02, 0.12, 8.92], [3.09, 8.37, 9.19], [1.57, 6.3, 10.09], [2.74, 4.3, 10.29], [1.41, 2.41, 10.61], [2.74, 0.29, 11.09], [-1.4, 8.45, 11.64], [0.0, 6.5, 11.93], [4.05, 4.54, 12.22], [0.0, 2.5, 12.74], [4.12, 0.4, 13.22], [2.73, 8.68, 13.55], [1.4, 6.78, 13.88], [2.73, 4.69, 14.37], [1.33, 2.64, 14.89], [2.73, 0.69, 15.18], [-1.4, 8.92, 15.47], [0.0, 6.87, 15.99], [4.12, 4.77, 16.47], [0.0, 2.87, 16.8], [4.12, 0.97, 17.14], [2.73, 9.06, 17.62], [1.33, 7.02, 18.14], [2.73, 5.06, 18.43], [1.33, 3.11, 18.72], [2.73, 1.06, 19.24], [-1.33, 9.15, 19.73], [0.0, 7.25, 20.06], [-1.33, 5.35, 20.39], [0.0, 3.25, 20.87], [4.05, 1.2, 21.39], [2.73, 9.44, 21.68], [1.33, 7.48, 21.97], [2.73, 5.44, 22.49], [1.4, 3.34, 22.98], [2.73, 1.43, 23.33], [-1.4, 9.8, 23.69], [-0.15, 7.67, 24.02], [-1.36, 5.56, 24.59], [-0.01, 3.58, 24.91], [3.98, 1.72, 25.37], [-2.63, 10.01, 26.0], [1.52, 7.8, 25.93], [2.64, 5.84, 26.37], [1.38, 3.92, 26.91], [3.28, 2.12, 27.9], [-1.01, 10.14, 27.87], [0.4, 8.1, 28.06], [-1.4, 6.23, 28.19], [1.03, 3.69, 41.28], [0.35, 1.14, 41.41], [4.78, 2.41, 39.09], [2.05, 2.41, 39.12], [1.03, 3.68, 36.92], [0.35, 1.14, 36.92], [4.7, 2.44, 34.77], [1.96, 2.43, 34.75], [0.71, 3.64, 32.6], [0.32, 1.08, 32.49], [4.75, 2.36, 30.26], [2.01, 2.3, 30.27], [2.4, 8.78, 41.28], [1.71, 6.23, 41.41], [0.69, 7.5, 39.09], [3.42, 7.5, 39.12], [2.4, 8.78, 36.92], [1.71, 6.23, 36.92], [0.7, 7.57, 34.75], [3.42, 7.47, 34.78], [2.53, 8.69, 32.57], [1.8, 6.12, 32.65], [0.82, 7.52, 30.59], [3.42, 6.99, 30.36], [3.08, 1.14, 41.28], [-0.33, 8.78, 41.41], [-1.35, 10.05, 39.09], [1.37, 10.05, 39.12], [3.08, 1.14, 36.92], [-0.33, 8.78, 36.92], [-1.35, 10.04, 34.72], [1.39, 10.09, 34.68], [3.04, 1.37, 32.58], [-0.28, 8.91, 32.54], [-1.7, 9.92, 30.3], [1.12, 10.11, 30.51], [-1.01, 6.24, 41.28], [3.76, 3.69, 41.41], [2.74, 4.96, 39.09], [0.01, 4.96, 39.12], [-1.01, 6.23, 36.92], [3.76, 3.68, 36.92], [2.9, 4.87, 34.67], [0.15, 5.0, 34.78], [-0.89, 6.26, 32.58], [3.54, 3.92, 32.12], [1.78, 4.85, 30.3], [-0.23, 4.22, 28.64]], "relaxed_positions_A": [[2.62, 3.3, 7.19], [1.03, 1.69, 6.59], [-0.5, 10.04, 7.44], [-1.35, 8.09, 6.92], [0.08, 6.88, 8.32], [4.27, 4.33, 8.47], [-0.1, 2.15, 8.7], [4.02, 0.12, 8.92], [3.09, 8.37, 9.19], [1.57, 6.3, 10.09], [2.74, 4.3, 10.29], [1.41, 2.41, 10.61], [2.74, 0.29, 11.09], [-1.4, 8.45, 11.64], [0.0, 6.5, 11.93], [4.05, 4.54, 12.22], [0.0, 2.5, 12.74], [4.12, 0.4, 13.22], [2.73, 8.68, 13.55], [1.4, 6.78, 13.88], [2.73, 4.69, 14.37], [1.33, 2.64, 14.89], [2.73, 0.69, 15.18], [-1.4, 8.92, 15.47], [0.0, 6.87, 15.99], [4.12, 4.77, 16.47], [0.0, 2.87, 16.8], [4.12, 0.97, 17.14], [2.73, 9.06, 17.62], [1.33, 7.02, 18.14], [2.73, 5.06, 18.43], [1.33, 3.11, 18.72], [2.73, 1.06, 19.24], [-1.33, 9.15, 19.73], [0.0, 7.25, 20.06], [-1.33, 5.35, 20.39], [0.0, 3.25, 20.87], [4.05, 1.2, 21.39], [2.73, 9.44, 21.68], [1.33, 7.48, 21.97], [2.73, 5.44, 22.49], [1.4, 3.34, 22.98], [2.73, 1.43, 23.33], [-1.41, 9.79, 23.68], [-0.12, 7.69, 24.06], [-1.35, 5.56, 24.59], [-0.02, 3.58, 24.9], [3.96, 1.72, 25.36], [-2.62, 10.03, 25.99], [1.55, 7.8, 25.95], [2.63, 5.81, 26.38], [1.38, 3.89, 26.87], [3.35, 2.04, 27.95], [-1.01, 10.13, 27.87], [0.36, 8.08, 28.05], [-1.4, 6.2, 28.21], [1.02, 3.69, 41.28], [0.33, 1.14, 41.41], [4.77, 2.41, 39.09], [2.04, 2.41, 39.12], [1.02, 3.68, 36.92], [0.33, 1.14, 36.92], [4.67, 2.45, 34.75], [1.92, 2.39, 34.81], [0.75, 3.63, 32.65], [0.25, 1.08, 32.56], [4.78, 2.4, 30.33], [2.04, 2.37, 30.27], [2.38, 8.78, 41.28], [1.7, 6.23, 41.41], [0.68, 7.5, 39.09], [3.4, 7.5, 39.12], [2.38, 8.78, 36.92], [1.7, 6.23, 36.92], [0.69, 7.59, 34.74], [3.4, 7.43, 34.81], [2.58, 8.65, 32.58], [1.79, 6.14, 32.65], [0.84, 7.59, 30.58], [3.42, 6.94, 30.38], [3.06, 1.14, 41.28], [-0.35, 8.78, 41.41], [-1.37, 10.05, 39.09], [1.36, 10.05, 39.12], [3.06, 1.14, 36.92], [-0.35, 8.78, 36.92], [-1.33, 10.0, 34.71], [1.4, 10.1, 34.69], [2.97, 1.43, 32.59], [-0.24, 8.96, 32.53], [-1.63, 10.03, 30.37], [1.18, 10.16, 30.53], [-1.03, 6.24, 41.28], [3.74, 3.69, 41.41], [2.72, 4.95, 39.09], [-0.01, 4.95, 39.12], [-1.03, 6.23, 36.92], [3.74, 3.68, 36.92], [2.83, 4.83, 34.66], [0.08, 5.0, 34.81], [-0.87, 6.3, 32.62], [3.55, 3.98, 32.1], [1.65, 4.9, 30.31], [-0.22, 4.17, 28.6]], "largest_force_eV_per_A": 0.026}, "notes_on_the_results": {"known_limit": "Against measurements of liquid metals on crystals with a gap, this method's works of separation did worse than predicting no change. They are those of ideal, clean faces, and can be many times the measured ones, above all on diamond, SiC and nitrides. Our DFT code often warns that a k-mesh, which is shifted off Γ, lacks the crystal's symmetry. For 107 bulk crystals with that warning, the HSE06 gaps were within 0.1 eV of VASP's. Its effect on the slabs is untested. ", "warnings": ["The Fermi level has reached r²SCAN's own conduction band, whose carriers hold it back, so the barriers are less sure. The edges are read just behind the relaxed atoms.", "The joined cell has rearranged, moving an atom of Zn in AuZn by 1.9 Å, and another search could end elsewhere.", "The crystals have begun to react or mix, and the values include that. These atoms have lost at least half of their shortest bonds to their own crystal, and are bonded to the other: 1 Zn of AuZn (from Au to S)."]}, "run_times": ["structure search with the learned potential PET-MAD and D3 (104 atoms): 179 s on 16 vCPUs (AMD EPYC).", "r²SCAN+rVV10 potentials and edges of a bulk crystal in our DFT code (8 atoms): 5 s on 16 vCPUs (AMD EPYC).", "HSE06 band edges of a bulk crystal in our DFT code (8 atoms): 12 s on 16 vCPUs (AMD EPYC).", "r²SCAN+rVV10 relaxation of a slab in our DFT code, 5 runs (48 to 104 atoms): 50 to 659 s each on 16 vCPUs (AMD EPYC, Intel Xeon).", "r²SCAN+rVV10 single point of a slab in our DFT code, 5 runs (48 to 104 atoms): 55 to 560 s each on 16 vCPUs (AMD EPYC, Intel Xeon)."]}